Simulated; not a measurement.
{"series": "Adsorption of the dimethylaminosilanes on Si(100)-(2×1), with one Cl on each dimer atom, beyond DFT", "what_changes": "the number of amino groups", "about": "These values are gathered from the members' own records, and the series may have further members that aren't given here. A pair of members is compared in the methods that have both. The methods disagree on it if two put it in opposite orders, each by more than any stated margin, and it's otherwise too close to tell if one is within that margin. Signs are counted likewise. A percentage is null where the mean size is within the margin. Agreement between methods doesn't show that they're right.", "quantities": [{"quantity": "adsorption energy, in eV", "methods_and_checks": ["Plane-wave PAW DFT, with one adsorbate in a periodic slab's cell. A learned potential proposed the poses, r²SCAN+rVV10 relaxed the best, and the other functionals took its lowest structure, which they relaxed again on metals and left as it was elsewhere, so another form may be lower in them. Each value is for the lowest structure found in which the adsorbate stays whole, counted from the clean slab and the free adsorbate, and is negative for binding. A member that reacted in every start, or in effect in its lowest structure, is missing. Reactions weren't searched for and no barrier was calculated, so a member with no remark on a lower product may be only metastable too. Members can also differ in their cell, as each one's coverage shows, and unlike surfaces in their slab's thickness and in how fully they're ended. The methods beyond DFT are single points on r²SCAN+rVV10's structures. The RPA takes the whole slab and PBEsol's orbitals, and rSE adds renormalised single excitations. A CCSD(T)-corrected value is RPA+rSE's on the slab, or failing that r²SCAN+rVV10's, plus CCSD(T)'s difference from it on a capped cluster."], "members": [{"member": "SiH4", "note": "0.8 per nm²; no bond to the surface; in r²SCAN+rVV10 its class is unchecked against measurements; in CCSD(T) its class is unchecked against measurements", "CCSD(T)-corrected": -0.15, "RPA+rSE": -0.14, "RPA": -0.11, "r²SCAN+rVV10": -0.13, "rev-vdW-DF2": -0.13, "RPBE-D3": -0.14, "HSE06-D3": -0.18, "ωB97M-V": -0.16}, {"member": "SiH3(NMe2)", "note": "0.8 per nm²; no bond to the surface; in r²SCAN+rVV10 its class is unchecked against measurements; in CCSD(T) its class is unchecked against measurements", "CCSD(T)-corrected": -0.33, "RPA+rSE": -0.34, "RPA": -0.23, "r²SCAN+rVV10": -0.31, "rev-vdW-DF2": -0.3, "RPBE-D3": -0.3, "HSE06-D3": -0.35, "ωB97M-V": -0.34}], "agreement": {"margin": 0.05, "all methods": {"on_each_member's_sign": {"agree": 2, "disagree": 0}, "on_each_pair's_order": {"agree": 1, "disagree": 0}}, "RPA+rSE against CCSD(T)-corrected": {"on_each_member's_sign": {"agree": 2, "disagree": 0}, "on_each_pair's_order": {"agree": 1, "disagree": 0}, "mean_difference": 0.0, "mean_absolute_difference_as_percent_of_the_mean_size": 4.2, "mean_absolute_difference_in_changes_between_members_as_percent_of_their_mean_size": 11.1}, "RPA against CCSD(T)-corrected": {"on_each_member's_sign": {"agree": 2, "disagree": 0}, "on_each_pair's_order": {"agree": 1, "disagree": 0}, "mean_difference": 0.07, "mean_absolute_difference_as_percent_of_the_mean_size": 29.2, "mean_absolute_difference_in_changes_between_members_as_percent_of_their_mean_size": 33.3}, "r²SCAN+rVV10 against CCSD(T)-corrected": {"on_each_member's_sign": {"agree": 2, "disagree": 0}, "on_each_pair's_order": {"agree": 1, "disagree": 0}, "mean_difference": 0.02, "mean_absolute_difference_as_percent_of_the_mean_size": 8.3, "mean_absolute_difference_in_changes_between_members_as_percent_of_their_mean_size": 0.0}, "rev-vdW-DF2 against CCSD(T)-corrected": {"on_each_member's_sign": {"agree": 2, "disagree": 0}, "on_each_pair's_order": {"agree": 1, "disagree": 0}, "mean_difference": 0.025, "mean_absolute_difference_as_percent_of_the_mean_size": 10.4, "mean_absolute_difference_in_changes_between_members_as_percent_of_their_mean_size": 5.6}, "RPBE-D3 against CCSD(T)-corrected": {"on_each_member's_sign": {"agree": 2, "disagree": 0}, "on_each_pair's_order": {"agree": 1, "disagree": 0}, "mean_difference": 0.02, "mean_absolute_difference_as_percent_of_the_mean_size": 8.3, "mean_absolute_difference_in_changes_between_members_as_percent_of_their_mean_size": 11.1}, "HSE06-D3 against CCSD(T)-corrected": {"on_each_member's_sign": {"agree": 2, "disagree": 0}, "on_each_pair's_order": {"agree": 1, "disagree": 0}, "mean_difference": -0.025, "mean_absolute_difference_as_percent_of_the_mean_size": 10.4, "mean_absolute_difference_in_changes_between_members_as_percent_of_their_mean_size": 5.6}, "ωB97M-V against CCSD(T)-corrected": {"on_each_member's_sign": {"agree": 2, "disagree": 0}, "on_each_pair's_order": {"agree": 1, "disagree": 0}, "mean_difference": -0.01, "mean_absolute_difference_as_percent_of_the_mean_size": 4.2, "mean_absolute_difference_in_changes_between_members_as_percent_of_their_mean_size": 0.0}}}]}